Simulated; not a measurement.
{"subject": "Segregation of Pd to the Σ11 (332)[1-10] symmetric tilt boundary of Mo (bcc)", "series": ["Guests at the Σ11 (332)[1-10] symmetric tilt boundary of Mo (bcc), in which the guest changes", "Pd at the grain boundaries of Mo (bcc), in which the boundary changes", "Pd at the Σ11 (332)[1-10] symmetric tilt boundary of bcc metals, in which the host changes"], "method": "Plane-wave PAW r²SCAN in our DFT code, at a cutoff of 450 eV, with no spin–orbit coupling, zero-point energy or entropy. The periodic cell has 152 sites and one guest for every 0.93 nm² of the boundary, 10.3 Å from its images. Its size is fixed, and its second boundary, whose atoms are held, is 13.0 Å away. The learned potential PET-MAD proposed forms at the boundary from 21 starts. r²SCAN relaxed 6 of those forms, mostly the likeliest to be lowest. The perfect crystal, in a cell of 128 sites, was searched likewise. The starts had the guest both on sites and in holes, and an atom that it replaces goes to the perfect crystal. A guest beside a vacancy wasn't tried, and a large one may lie lower there. Relaxations ran to 0.015 eV/Å, looser than the program's default, on 4 k-points with a Gaussian smearing of 0.25 eV. Each energy is a single point on 24 k-points, at a smearing of 0.15 eV, with a search for lower electronic states, extrapolated to no smearing. In those the program solves a few k-points and interpolates to the rest, which isn't its default, and the search's trials take a coarser mesh. The other cells' meshes are about as dense. The other methods are such single points on r²SCAN's lowest structures, scaled to their own volume of Mo: PBEsol (360 eV, lengths × 0.9932) and RPBE (360 eV, lengths × 1.008). Neighbours are an element's atoms up to 1.25 times as far as its nearest. A segregation energy is a form's energy less that of the guest's lowest form in the perfect crystal, so a negative one means that the boundary binds it. Whether the guest would dissolve or precipitate isn't tested.", "known_errors": "In our tests on 14 cases in metals, twice the area moved the lowest segregation energy by 0.04 eV on average (6% of the mean size, and at most 0.20 eV), and the change in the work of separation by 0.05 eV on average (5% of the mean size, and at most 0.39 eV). Harder searches on other potentials found a form over 0.05 eV lower, in the bulk or at the boundary, in none of 40 random cases, and on the faces in 1 of 40.", "lab_check": "This sort missed its lab check, of segregation energies in metals. Differences between guests' enthalpies in one metal were off by 0.43 eV, or 139% of their measured size. The median of three of our higher-energy boundaries stood for a polycrystal. Ours is the lowest site's energy at 0 K, while a measurement is made hot, and averages over many sites.", "clean_boundary": {"method": "r²SCAN", "crystal": "bcc", "sigma": 11, "disorientation_deg": 50.48, "energy_J_m2": 1.934, "excess_volume_A": 0.22, "work_of_separation_J_m2": 4.58, "roomiest_hole_radius_A": 2.0, "roomiest_hole_radius_in_the_bulk_A": 1.76, "repeat_in_coincidence_cells": 1, "found_by": "A search of 5,443 trials on interatomic potentials, ranked by the learned PET-MAD, varied the grains' slide, the boundary's number of atoms and its repeat, at the crystal's composition. r²SCAN relaxed the lowest candidates, and this is the lowest of those that ended soundly, or the simplest that ties with it. Another form lies within 3% of its energy."}, "in_the_perfect_crystal": [{"form": "in place of Mo", "r²SCAN": {"site_without_the_guest": {"neighbours": "14 Mo at a mean 2.91 Å", "Voronoi_volume_A3": 15.6}, "guest_to_neighbours_A": {"Mo": [2.78, 2.78, 2.78, 2.78, 2.78, 2.78, 2.78, 2.78, 3.1, 3.1, 3.1, 3.1, 3.1, 3.11]}, "guest_Voronoi_volume_A3": 16.1, "largest_move_of_the_host_A": 0.05, "guest_Bader_charge_e": -0.88}}], "at_the_boundary": [{"form": "in place of Mo, 0.7 Å from the plane", "such_places_per_nm2": 8.59, "r²SCAN": {"site_without_the_guest": {"neighbours": "12 Mo at a mean 2.84 Å", "Voronoi_volume_A3": 15.6}, "guest_to_neighbours_A": {"Mo": [2.56, 2.59, 2.68, 2.74, 2.74, 2.82, 2.93, 2.93, 2.95, 2.96, 2.97, 3.1]}, "guest_Voronoi_volume_A3": 15.7, "largest_move_of_the_host_A": 0.16, "guest_Bader_charge_e": -1.03, "segregation_energy_eV": -1.49}}, {"form": "in place of Mo, 1.9 Å from the plane", "such_places_per_nm2": 8.59, "r²SCAN": {"site_without_the_guest": {"neighbours": "12 Mo at a mean 2.83 Å", "Voronoi_volume_A3": 15.5}, "guest_to_neighbours_A": {"Mo": [2.55, 2.63, 2.63, 2.76, 2.76, 2.87, 2.9, 2.91, 2.92, 2.99, 3.0]}, "guest_Voronoi_volume_A3": 15.9, "largest_move_of_the_host_A": 0.56, "guest_Bader_charge_e": -1.01, "segregation_energy_eV": -1.14}}, {"form": "in place of Mo, 2.5 Å from the plane", "such_places_per_nm2": 8.59, "r²SCAN": {"site_without_the_guest": {"neighbours": "13 Mo at a mean 2.91 Å", "Voronoi_volume_A3": 16.5}, "guest_to_neighbours_A": {"Mo": [2.78, 2.78, 2.79, 2.79, 2.82, 2.83, 2.87, 2.89, 2.98, 3.06, 3.2, 3.27, 3.27, 3.32]}, "guest_Voronoi_volume_A3": 17.2, "largest_move_of_the_host_A": 0.59, "guest_Bader_charge_e": -0.81, "segregation_energy_eV": -0.87}}, {"form": "in place of Mo, 1.0 Å from the plane (the roomiest site)", "such_places_per_nm2": 8.59, "r²SCAN": {"site_without_the_guest": {"neighbours": "13 Mo at a mean 2.99 Å", "Voronoi_volume_A3": 17.8}, "guest_off_that_site_A": 0.32, "guest_to_neighbours_A": {"Mo": [2.75, 2.75, 2.79, 2.79, 2.8, 2.8, 2.96, 3.0, 3.03, 3.06, 3.25, 3.4, 3.43, 3.43]}, "guest_Voronoi_volume_A3": 17.7, "largest_move_of_the_host_A": 0.11, "guest_Bader_charge_e": -0.75, "segregation_energy_eV": -0.81}}, {"form": "in place of Mo, 3.8 Å from the plane", "such_places_per_nm2": 8.59, "r²SCAN": {"site_without_the_guest": {"neighbours": "14 Mo at a mean 2.91 Å", "Voronoi_volume_A3": 15.8}, "guest_to_neighbours_A": {"Mo": [2.71, 2.71, 2.75, 2.81, 2.86, 2.86, 2.88, 2.88, 2.95, 2.97, 3.22, 3.25, 3.25, 3.3]}, "guest_Voronoi_volume_A3": 16.7, "largest_move_of_the_host_A": 0.58, "guest_Bader_charge_e": -0.83, "segregation_energy_eV": -0.38}}, {"form": "in place of Mo, 3.1 Å from the plane (the tightest site)", "such_places_per_nm2": 8.59, "r²SCAN": {"site_without_the_guest": {"neighbours": "12 Mo at a mean 2.85 Å", "Voronoi_volume_A3": 15.3}, "guest_to_neighbours_A": {"Mo": [2.68, 2.69, 2.7, 2.74, 2.75, 2.79, 2.79, 2.79, 3.0, 3.0, 3.07, 3.11]}, "guest_Voronoi_volume_A3": 15.7, "largest_move_of_the_host_A": 0.09, "guest_Bader_charge_e": -0.86, "segregation_energy_eV": 0.2}}], "lowest_form": {"segregation_energy_eV": {"r²SCAN": -1.49, "PBEsol": -1.37, "RPBE": -1.3}, "agreement": "The methods agree on the sign. In r²SCAN, PBEsol and RPBE the boundary binds the guest. They span 0.19 eV, or 13% of the largest.", "second_code": "On the same structures and the relaxations' k-points, VASP's r²SCAN differs from our DFT code's by -0.009 eV, or 0.6% of the value."}, "cohesion": {"method": "The cell is parted at the weakest cut that was found for the clean boundary (others may be as weak) by 13 Å of vacuum, with a dipole correction, and relaxed. The change in the work of separation is the guest's energy on the faces less that in its lowest form at the boundary (Rice and Wang's measure), so a positive one strengthens it and a negative one embrittles it. This is ideal brittle parting, with no plasticity, and it matters only as far as the guest gathers there. r²SCAN relaxed 3 of the potential's forms on the faces. Some places that would also draw an added Mo atom out of the perfect crystal aren't counted for an added guest.", "lab_check": "This sort passed its lab check, of the sign of a guest's effect on cohesion in metals. Most of those measurements are loose, and the size of the change is unchecked.", "with_the_guest_in_its_lowest_form_on_or_just_under_either_face": {"form": "in place of Mo, 0.1 Å beyond the outermost plane of a face", "r²SCAN": {"site_without_the_guest": {"neighbours": "7 Mo at a mean 2.78 Å"}, "guest_to_neighbours_A": {"Mo": [2.6, 2.73, 2.73, 2.85, 2.98, 3.06, 3.06]}, "largest_move_of_the_host_A": 0.1, "guest_Bader_charge_e": -0.69, "change_in_work_function_eV": 0.1, "segregation_energy_eV": -1.76}, "change_in_work_of_separation_eV_per_guest": {"r²SCAN": -0.28, "PBEsol": -0.31, "RPBE": -0.48}, "at_this_coverage": {"r²SCAN": {"J_m2": -0.05, "percent_of_the_clean_work": -1.1}}, "agreement": "The methods agree on the sign. In r²SCAN, PBEsol and RPBE it lowers the work of separation of the boundary. They span 0.20 eV, or 42% of the largest."}, "with_the_guest_left_where_that_cut_finds_it": "the same form"}, "structure": {"about": "The lowest form at the boundary, relaxed in r²SCAN, in Å, from the guest outwards. The boundary is normal to z.", "cell": [[8.912, 5.225, 0.0], [-8.912, 5.225, 0.0], [0.0, 0.0, 25.967]], "atoms": "Pd 0.00 0.00 0.00; Mo -0.01 0.34 2.54; Mo 0.00 0.54 -2.53; Mo 0.00 -2.38 -1.24; Mo 2.32 1.44 -0.18; Mo -2.33 1.43 -0.18; Mo -0.01 -2.51 1.29; Mo 2.19 -0.87 -1.75; Mo -2.19 -0.87 -1.75; Mo 2.20 -1.09 1.64; Mo -2.21 -1.09 1.63; Mo -0.01 2.67 1.30; Mo 0.00 2.86 -1.21; Mo 2.21 1.76 3.11; Mo -2.23 1.76 3.12; Mo 0.00 -1.83 -3.84; Mo -2.23 1.95 -3.12; Mo 2.23 1.95 -3.12; Mo -0.01 -2.00 3.81; Mo 2.20 -3.76 -0.28; Mo -2.21 -3.76 -0.28; Mo 4.47 0.05 0.00; Mo -4.48 0.05 0.00; Mo -0.01 3.21 3.80; Mo 2.22 -0.60 4.45; Mo -2.24 -0.61 4.45; Mo 2.22 -0.41 -4.48; Mo -2.23 -0.41 -4.48; Mo 2.22 -3.27 -3.13; Mo -2.22 -3.27 -3.13; Mo 4.44 0.36 2.51; Mo 0.00 3.39 -3.83; Mo -4.45 0.35 2.51; Mo 4.45 0.54 -2.49; Mo -4.46 0.54 -2.49; Mo 2.22 -3.44 3.10; Mo -2.23 -3.44 3.10; Mo 4.43 -2.33 -1.23; Mo -4.43 -2.33 -1.23; Mo 0.00 -5.18 0.01; Mo -0.01 0.84 5.16; Mo 4.45 -2.51 1.29; Mo 0.00 1.03 -5.17; Mo -4.46 -2.51 1.29; Mo 0.00 -4.71 -2.50; Mo -0.01 -4.89 2.51; Mo 4.44 -1.83 -3.83; Mo -4.45 -1.83 -3.83; Mo 4.45 -2.01 3.80; Mo -4.46 -2.01 3.80; Mo 2.22 2.25 5.80; Mo -2.24 2.25 5.80; Mo -0.01 -1.35 -6.50; Mo 0.00 -4.20 -5.16; Mo -0.01 -1.55 6.48; Mo 2.22 2.45 -5.83; Mo -2.24 2.45 -5.83; Mo -0.01 -4.40 5.14; Mo 2.22 -2.77 -5.83; Mo -2.23 -2.77 -5.83; Mo 4.45 0.83 5.15; Mo -4.46 0.83 5.15; Mo 2.22 -2.98 5.80; Mo -2.24 -2.98 5.80; Mo 4.45 1.02 -5.16; Mo -4.46 1.02 -5.16; Mo 6.68 -0.92 -1.79; Mo 6.69 -1.10 1.67; Mo -6.69 -0.92 -1.79; Mo -6.70 -1.10 1.67; Mo -0.01 3.68 6.48; Mo 2.22 -0.13 7.15; Mo -2.24 -0.13 7.15; Mo 2.22 0.09 -7.18; Mo -2.23 0.09 -7.18; Mo -0.01 3.88 -6.50; Mo -0.01 1.30 7.82; Mo -0.01 1.51 -7.83; Mo 4.45 -1.34 -6.50; Mo -4.46 -1.35 -6.50; Mo 4.45 -1.55 6.48; Mo -4.46 -1.55 6.48; Mo 6.68 -0.61 4.44; Mo 6.68 -0.41 -4.48; Mo -6.69 -0.61 4.44; Mo -6.69 -0.41 -4.48; Mo -0.01 -3.71 -7.83; Mo -0.01 -3.93 7.82; Mo 4.45 1.30 7.82; Mo -4.46 1.30 7.82; Mo 2.22 -2.28 -8.54; Mo -2.23 -2.28 -8.54; Mo 4.45 1.51 -7.83; Mo 2.22 -2.50 8.50; Mo -2.23 -2.50 8.50; Mo -4.46 1.51 -7.83; Mo 2.22 2.72 8.50; Mo -2.24 2.73 8.50; Mo -0.01 -1.08 9.15; Mo -0.01 -0.87 -9.17; Mo 2.22 2.95 -8.54; Mo -2.24 2.95 -8.54; Mo 6.68 -0.12 7.15; Mo -6.69 -0.12 7.15; Mo 6.68 0.09 -7.18; Mo -6.69 0.09 -7.18; Mo -0.01 4.15 9.15; Mo 2.22 0.35 9.86; Mo -2.24 0.35 9.86; Mo 2.22 0.58 -9.87; Mo -2.24 0.58 -9.87; Mo -0.01 4.36 -9.17; Mo 4.45 -1.08 9.15; Mo 4.45 -0.87 -9.17; Mo -4.46 -1.08 9.15; Mo -4.46 -0.87 -9.17; Mo -0.01 1.76 10.49; Mo -0.01 2.01 -10.46; Mo -0.01 -3.21 -10.46; Mo -0.01 -3.47 10.49; Mo 4.45 1.76 10.49; Mo -4.46 1.76 10.49; Mo 4.45 2.01 -10.46; Mo -4.46 2.01 -10.46; Mo 2.22 -2.02 11.19; Mo -2.24 -2.02 11.19; Mo -0.01 -0.35 -11.67; Mo 2.22 -1.76 -11.36; Mo -2.23 -1.76 -11.36; Mo -0.01 -0.60 11.77; Mo 2.22 3.20 11.19; Mo -2.24 3.20 11.19; Mo 6.68 0.35 9.86; Mo -6.69 0.35 9.86; Mo 6.68 0.58 -9.87; Mo -6.69 0.58 -9.87; Mo 2.22 3.47 -11.36; Mo -2.23 3.47 -11.36; Mo 4.45 -0.35 -11.67; Mo -4.46 -0.35 -11.67; Mo 4.45 -0.60 11.77; Mo -4.46 -0.60 11.77; Mo -0.01 4.88 -11.67; Mo -0.01 4.63 11.77; Mo 2.22 0.85 12.68; Mo -2.23 0.85 12.68; Mo -0.01 2.27 -12.98; Mo -0.01 -2.96 -12.98; Mo 4.45 2.27 -12.98; Mo -4.46 2.27 -12.98; Mo 6.68 0.85 12.68; Mo -6.69 0.85 12.68"}, "run_times": ["relaxations with the learned potential PET-MAD, which propose the guest's sites, 3 runs (128 to 152 atoms): 82 to 151 s each on 16 vCPUs (AMD EPYC).", "r²SCAN relaxation in our DFT code, 15 runs (128 to 152 atoms): 177 to 1,259 s each on 8 vCPUs (AMD EPYC, Intel Xeon).", "r²SCAN single point, with a search for lower electronic states, in our DFT code, 6 runs (128 to 152 atoms): 340 to 1,437 s each on 16 vCPUs (AMD EPYC, Intel Xeon).", "PBEsol stresses of the perfect crystal, for its lattice, in our DFT code (1 atoms): 5 s on 16 vCPUs (AMD EPYC).", "PBEsol single point, with a search for lower electronic states, in our DFT code, 2 runs (128 to 152 atoms): 266 to 473 s each on 16 vCPUs (AMD EPYC, Intel Xeon).", "PBEsol single point, with a search for lower electronic states, in our DFT code (128 atoms): 25 s on one H200.", "RPBE stresses of the perfect crystal, for its lattice, in our DFT code (1 atoms): 4 s on 16 vCPUs (AMD EPYC).", "RPBE single point, with a search for lower electronic states, in our DFT code, 2 runs (128 to 152 atoms): 172 to 552 s each on 16 vCPUs (AMD EPYC, Intel Xeon).", "RPBE single point, with a search for lower electronic states, in our DFT code (128 atoms): 15 s on one H200.", "r²SCAN single point, with a search for lower electronic states, in our DFT code, 4 runs (152 atoms): 42 to 78 s each on one H100.", "PBEsol single point, with a search for lower electronic states, in our DFT code, 3 runs (152 atoms): 26 to 36 s each on one H100.", "RPBE single point, with a search for lower electronic states, in our DFT code, 3 runs (152 atoms): 30 to 32 s each on one H100.", "r²SCAN relaxation in our DFT code (152 atoms): 21 s on one H200.", "r²SCAN relaxation in our DFT code, 4 runs (152 to 153 atoms): 412 to 784 s each on 16 vCPUs (AMD EPYC, Intel Xeon).", "r²SCAN single point, with a search for lower electronic states, in our DFT code (152 atoms): 59 s on one H200."]}